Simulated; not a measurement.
{"subject": "Segregation of In to the Σ13 (320)[001] symmetric tilt boundary of Cu (fcc)", "series": ["Guests at the Σ13 (320)[001] symmetric tilt boundary of Cu (fcc), in which the guest changes", "In at the grain boundaries of Cu (fcc), in which the boundary changes", "In at the Σ13 (320)[001] symmetric tilt boundary of fcc metals, in which the host changes"], "method": "Plane-wave PAW r²SCAN, at a cutoff of 450 eV, with no spin–orbit coupling, zero-point energy or entropy. The periodic cell has 150 sites and one guest for every 0.69 nm² of the boundary, 8.4 Å from its images. Its size is fixed, and its second boundary, whose atoms are held, is 12.6 Å away. The learned potential PET-MAD proposed forms at the boundary from 23 starts. r²SCAN relaxed 7 of those forms, mostly the likeliest to be lowest. The perfect crystal, in a cell of 108 sites, was searched likewise. The starts had the guest both on sites and in holes, and an atom that it replaces goes to the perfect crystal. A guest beside a vacancy wasn't tried, and a large one may lie lower there. Relaxations ran to 0.015 eV/Å, looser than the program's default, on 6 k-points with a Gaussian smearing of 0.25 eV. Each energy is a single point on 35 k-points, at a smearing of 0.15 eV, with a search for lower electronic states, extrapolated to no smearing. In those the program solves a few k-points and interpolates to the rest, which isn't its default, and the search's trials take a coarser mesh. The other cells' meshes are about as dense. The other methods are such single points on r²SCAN's lowest structures, scaled to their own volume of Cu: PBEsol (360 eV, lengths × 0.9964) and RPBE (360 eV, lengths × 1.0269). Neighbours are an element's atoms up to 1.25 times as far as its nearest. A segregation energy is a form's energy less that of the guest's lowest form in the perfect crystal, so a negative one means that the boundary binds it. Whether the guest would dissolve or precipitate isn't tested.", "known_errors": "In our tests on 14 cases in metals, twice the area moved the lowest segregation energy by 0.04 eV on average (6% of the mean size, and at most 0.20 eV), and the change in the work of separation by 0.05 eV on average (5% of the mean size, and at most 0.39 eV). Harder searches on other potentials found a form over 0.05 eV lower, in the bulk or at the boundary, in none of 40 random cases, and on the faces in 1 of 40.", "lab_check": "This sort missed its lab check, of segregation energies in metals. Differences between guests' enthalpies in one metal were off by 0.43 eV, or 139% of their measured size. The median of three of our higher-energy boundaries stood for a polycrystal. Ours is the lowest site's energy at 0 K, while a measurement is made hot, and averages over many sites.", "clean_boundary": {"method": "r²SCAN", "crystal": "fcc", "sigma": 13, "disorientation_deg": 22.62, "energy_J_m2": 0.842, "excess_volume_A": 0.23, "work_of_separation_J_m2": 3.01, "roomiest_hole_radius_A": 1.97, "roomiest_hole_radius_in_the_bulk_A": 1.79, "repeat_in_coincidence_cells": 1, "found_by": "A search of 3,648 trials on interatomic potentials, ranked by the learned PET-MAD, varied the grains' slide, the boundary's number of atoms and its repeat, at the crystal's composition. r²SCAN relaxed the lowest candidates, and this is the lowest of those that ended soundly, or the simplest that ties with it. Another form lies within 3% of its energy."}, "in_the_perfect_crystal": [{"form": "in place of Cu", "r²SCAN": {"site_without_the_guest": {"neighbours": "12 Cu at a mean 2.53 Å", "Voronoi_volume_A3": 11.4}, "guest_to_neighbours_A": {"Cu": [2.61, 2.62, 2.62, 2.62, 2.62, 2.62, 2.62, 2.62, 2.62, 2.62, 2.62, 2.62]}, "guest_Voronoi_volume_A3": 12.6, "largest_move_of_the_host_A": 0.09, "guest_Bader_charge_e": 0.42}}], "at_the_boundary": [{"form": "in place of Cu, on the plane (the roomiest site)", "such_places_per_nm2": 4.34, "r²SCAN": {"site_without_the_guest": {"neighbours": "13 Cu at a mean 2.68 Å", "Voronoi_volume_A3": 13.4}, "guest_to_neighbours_A": {"Cu": [2.71, 2.71, 2.73, 2.73, 2.73, 2.73, 2.74, 2.74, 2.74, 2.74, 2.79, 2.85, 2.86]}, "guest_Voronoi_volume_A3": 14.7, "largest_move_of_the_host_A": 0.13, "guest_Bader_charge_e": 0.46, "segregation_energy_eV": -0.96}}, {"form": "in place of Cu, 1.7 Å from the plane", "such_places_per_nm2": 8.68, "r²SCAN": {"site_without_the_guest": {"neighbours": "11 Cu at a mean 2.56 Å", "Voronoi_volume_A3": 12.5}, "guest_off_that_site_A": 0.37, "guest_to_neighbours_A": {"Cu": [2.51, 2.51, 2.55, 2.66, 2.66, 2.69, 2.69, 2.77, 2.93, 2.93, 2.97, 3.1]}, "guest_Voronoi_volume_A3": 14.3, "largest_move_of_the_host_A": 0.22, "guest_Bader_charge_e": 0.46, "segregation_energy_eV": -0.49}}, {"form": "in place of Cu, 1.3 Å from the plane", "such_places_per_nm2": 8.68, "r²SCAN": {"site_without_the_guest": {"neighbours": "12 Cu at a mean 2.56 Å", "Voronoi_volume_A3": 11.8}, "guest_to_neighbours_A": {"Cu": [2.55, 2.6, 2.6, 2.61, 2.62, 2.62, 2.68, 2.72, 2.72, 2.72, 2.73, 2.75]}, "guest_Voronoi_volume_A3": 13.3, "largest_move_of_the_host_A": 0.2, "guest_Bader_charge_e": 0.4, "segregation_energy_eV": -0.29}}, {"form": "in place of Cu, 2.7 Å from the plane", "such_places_per_nm2": 8.68, "r²SCAN": {"site_without_the_guest": {"neighbours": "12 Cu at a mean 2.55 Å", "Voronoi_volume_A3": 11.8}, "guest_to_neighbours_A": {"Cu": [2.61, 2.61, 2.61, 2.61, 2.62, 2.62, 2.67, 2.67, 2.72, 2.72, 2.77, 2.77, 3.09]}, "guest_Voronoi_volume_A3": 13.3, "largest_move_of_the_host_A": 0.29, "guest_Bader_charge_e": 0.42, "segregation_energy_eV": -0.25}}, {"form": "on a site of Cu, whose atom it has pushed into a hole, 1.3 Å from the plane", "such_places_per_nm2": 8.68, "r²SCAN": {"site_without_the_guest": {"neighbours": "12 Cu at a mean 2.56 Å", "Voronoi_volume_A3": 11.8}, "guest_to_neighbours_A": {"Cu": [2.62, 2.62, 2.64, 2.65, 2.65, 2.65, 2.71, 2.76, 2.76, 2.76, 2.76, 2.82, 2.82]}, "guest_Voronoi_volume_A3": 13.7, "largest_move_of_the_host_but_for_the_pushed_atom_A": 0.59, "guest_Bader_charge_e": 0.43, "segregation_energy_eV": -0.21}}, {"form": "in place of Cu, on the plane", "such_places_per_nm2": 4.34, "r²SCAN": {"site_without_the_guest": {"neighbours": "11 Cu at a mean 2.51 Å", "Voronoi_volume_A3": 11.8}, "guest_to_neighbours_A": {"Cu": [2.57, 2.57, 2.6, 2.6, 2.6, 2.6, 2.61, 2.61, 2.61, 2.61, 2.76]}, "guest_Voronoi_volume_A3": 13.2, "largest_move_of_the_host_A": 0.13, "guest_Bader_charge_e": 0.43, "segregation_energy_eV": -0.1}}, {"form": "in place of Cu, 1.1 Å from the plane (the tightest site)", "such_places_per_nm2": 8.68, "r²SCAN": {"site_without_the_guest": {"neighbours": "10 Cu at a mean 2.46 Å", "Voronoi_volume_A3": 11.3}, "guest_to_neighbours_A": {"Cu": [2.4, 2.53, 2.53, 2.54, 2.62, 2.62, 2.63, 2.66, 2.66, 2.76]}, "guest_Voronoi_volume_A3": 13.5, "largest_move_of_the_host_A": 0.34, "guest_Bader_charge_e": 0.4, "segregation_energy_eV": 0.06}}], "lowest_form": {"segregation_energy_eV": {"r²SCAN": -0.96, "PBEsol": -0.96, "RPBE": -0.81}, "agreement": "The methods agree on the sign. In r²SCAN, PBEsol and RPBE the boundary binds the guest. They span 0.15 eV, or 16% of the largest."}, "cohesion": {"method": "The cell is parted at the weakest cut that was found for the clean boundary (others may be as weak) by 13 Å of vacuum, with a dipole correction, and relaxed. The change in the work of separation is the guest's energy on the faces less that in its lowest form at the boundary (Rice and Wang's measure), so a positive one strengthens it and a negative one embrittles it. This is ideal brittle parting, with no plasticity, and it matters only as far as the guest gathers there. r²SCAN relaxed 3 of the potential's forms on the faces.", "lab_check": "This sort passed its lab check, of the sign of a guest's effect on cohesion in metals. Most of those measurements are loose, and the size of the change is unchecked.", "with_the_guest_in_its_lowest_form_on_or_just_under_either_face": {"form": "in place of Cu, 0.4 Å beyond the outermost plane of a face", "r²SCAN": {"site_without_the_guest": {"neighbours": "6 Cu at a mean 2.46 Å"}, "guest_off_that_site_A": 0.44, "guest_to_neighbours_A": {"Cu": [2.67, 2.67, 2.71, 2.72, 2.72, 2.84]}, "largest_move_of_the_host_A": 0.05, "guest_Bader_charge_e": 0.3, "change_in_work_function_eV": -0.03, "segregation_energy_eV": -1.34}, "change_in_work_of_separation_eV_per_guest": {"r²SCAN": -0.38, "PBEsol": -0.36, "RPBE": -0.3}, "at_this_coverage": {"r²SCAN": {"J_m2": -0.09, "percent_of_the_clean_work": -2.9}}, "agreement": "The methods agree on the sign. In r²SCAN, PBEsol and RPBE it lowers the work of separation of the boundary. They span 0.08 eV, or 21% of the largest."}, "with_the_guest_left_where_that_cut_finds_it": {"form": "in place of Cu, in the outermost plane of a face", "r²SCAN": {"site_without_the_guest": {"neighbours": "7 Cu at a mean 2.48 Å"}, "guest_off_that_site_A": 0.51, "guest_to_neighbours_A": {"Cu": [2.63, 2.65, 2.75, 2.75, 2.75, 2.75, 2.96]}, "largest_move_of_the_host_A": 0.11, "guest_Bader_charge_e": 0.34, "change_in_work_function_eV": -0.05, "segregation_energy_eV": -1.29}, "change_in_work_of_separation_eV_per_guest": {"r²SCAN": -0.34, "PBEsol": -0.33, "RPBE": -0.26}, "at_this_coverage": {"r²SCAN": {"J_m2": -0.08, "percent_of_the_clean_work": -2.6}}, "agreement": "The methods agree on the sign. In r²SCAN, PBEsol and RPBE it lowers the work of this parting, which isn't the easiest. They span 0.08 eV, or 24% of the largest."}}, "structure": {"about": "The lowest form at the boundary, relaxed in r²SCAN, in Å, from the guest outwards. The boundary is normal to z.", "cell": [[5.363, 6.446, 0.0], [-5.363, 6.446, 0.0], [0.0, 0.0, 25.242]], "atoms": "In 0.00 0.00 0.00; Cu 0.00 -2.45 1.16; Cu 0.00 -2.45 -1.16; Cu -1.82 1.55 -1.31; Cu 1.82 1.55 1.31; Cu -1.82 1.55 1.31; Cu 1.82 1.55 -1.31; Cu -1.80 -0.92 1.86; Cu -1.80 -0.92 -1.86; Cu 1.80 -0.92 -1.86; Cu 1.80 -0.92 1.85; Cu 0.00 2.79 0.00; Cu 0.00 0.55 2.80; Cu 0.00 0.55 -2.80; Cu 3.56 0.02 0.00; Cu -3.56 0.02 0.00; Cu 0.00 3.03 2.46; Cu 0.00 3.03 -2.46; Cu 0.00 -1.90 3.47; Cu 0.00 -1.90 -3.47; Cu -1.78 -3.75 0.00; Cu 1.78 -3.75 0.00; Cu -3.59 0.52 2.75; Cu -3.59 0.52 -2.75; Cu 3.59 0.52 2.75; Cu 3.59 0.52 -2.75; Cu -1.81 4.06 -1.14; Cu -1.81 4.06 1.14; Cu 1.81 4.06 -1.14; Cu 1.81 4.06 1.14; Cu -1.79 -3.43 -2.47; Cu 1.79 -3.43 2.47; Cu -1.79 -3.43 2.47; Cu 1.79 -3.43 -2.47; Cu -1.79 2.02 3.85; Cu 1.79 2.02 3.85; Cu -1.79 2.02 -3.85; Cu 1.79 2.02 -3.85; Cu -1.80 -0.43 4.33; Cu 1.80 -0.43 4.33; Cu -1.80 -0.43 -4.33; Cu 1.80 -0.43 -4.33; Cu 0.00 -4.95 1.27; Cu 0.00 -4.95 -1.27; Cu -3.58 -1.91 3.46; Cu -3.58 -1.91 -3.46; Cu 3.58 -1.91 -3.46; Cu 3.58 -1.91 3.46; Cu 0.00 1.04 5.30; Cu 0.00 1.04 -5.30; Cu 0.00 5.53 1.74; Cu 0.00 5.53 -1.74; Cu 0.00 -4.43 -3.84; Cu 0.00 -4.43 3.83; Cu 1.79 -2.91 4.91; Cu -1.79 -2.91 4.91; Cu 1.79 -2.91 -4.91; Cu -1.79 -2.91 -4.91; Cu 0.00 3.53 4.90; Cu 0.00 3.53 -4.91; Cu 0.00 -1.42 5.88; Cu 0.00 -1.42 -5.88; Cu 3.58 1.04 5.28; Cu -3.58 1.04 5.28; Cu -3.58 1.04 -5.29; Cu 3.58 1.04 -5.29; Cu 1.79 0.06 6.79; Cu -1.79 0.06 6.79; Cu -1.79 0.06 -6.79; Cu 1.79 0.06 -6.79; Cu -3.58 -1.42 5.88; Cu 3.58 -1.42 5.88; Cu -3.58 -1.42 -5.88; Cu 3.58 -1.42 -5.88; Cu -1.79 2.54 6.33; Cu 1.79 2.54 6.33; Cu -1.79 2.54 -6.33; Cu 1.79 2.54 -6.33; Cu 0.00 6.01 4.30; Cu 0.00 6.01 -4.30; Cu 0.00 -3.90 6.33; Cu 0.00 -3.90 -6.33; Cu 0.00 1.55 7.75; Cu 0.00 1.55 -7.76; Cu -1.79 -2.40 7.38; Cu 1.79 -2.40 7.38; Cu 1.79 -2.40 -7.38; Cu -1.79 -2.40 -7.38; Cu 0.00 -0.93 8.35; Cu 0.00 -0.93 -8.35; Cu 0.00 4.04 7.38; Cu 0.00 4.04 -7.38; Cu 3.58 1.55 7.75; Cu -3.58 1.55 7.75; Cu -3.58 1.55 -7.75; Cu 3.58 1.55 -7.75; Cu -3.58 -0.93 8.35; Cu 3.58 -0.93 8.35; Cu 3.58 -0.93 -8.35; Cu -3.58 -0.93 -8.35; Cu 0.00 -6.39 6.78; Cu 0.00 -6.39 -6.78; Cu 1.79 0.54 9.19; Cu -1.79 0.54 9.19; Cu -1.79 0.54 -9.19; Cu 1.79 0.54 -9.19; Cu 0.00 -3.38 8.81; Cu 0.00 -3.38 -8.82; Cu 1.79 3.07 8.82; Cu -1.79 3.07 8.82; Cu -1.79 3.07 -8.82; Cu 1.79 3.07 -8.82; Cu -1.79 -1.88 9.91; Cu 1.79 -1.88 9.91; Cu -1.79 -1.88 -9.91; Cu 1.79 -1.88 -9.91; Cu 0.00 2.07 10.18; Cu 0.00 2.07 -10.18; Cu 0.00 -0.45 10.88; Cu 0.00 -0.45 -10.89; Cu 0.00 4.56 9.91; Cu 0.00 4.56 -9.92; Cu 0.00 -5.91 9.19; Cu 0.00 -5.91 -9.19; Cu 3.58 2.07 10.18; Cu -3.58 2.07 10.18; Cu -3.58 2.07 -10.18; Cu 3.58 2.07 -10.18; Cu -3.58 -0.45 10.88; Cu 3.58 -0.45 10.88; Cu -3.58 -0.45 -10.89; Cu 3.58 -0.45 -10.89; Cu -1.79 1.04 11.49; Cu 1.79 1.04 11.49; Cu -1.79 1.04 -11.49; Cu 1.79 1.04 -11.49; Cu 0.00 -2.88 11.35; Cu 0.00 -2.88 -11.35; Cu 1.79 3.57 11.35; Cu -1.79 3.57 11.35; Cu 1.79 3.57 -11.35; Cu -1.79 3.57 -11.35; Cu 0.00 -5.40 11.49; Cu 0.00 -5.40 -11.49; Cu -1.79 -1.38 12.62; Cu 1.79 -1.38 12.62; Cu 0.00 2.39 12.62; Cu -1.79 -4.06 12.62; Cu 1.79 -4.06 12.62; Cu 0.00 5.06 12.62"}, "run_times": ["relaxations with the learned potential PET-MAD, which propose the guest's sites, 3 runs (108 to 150 atoms): 190 to 280 s each on 16 vCPUs (AMD EPYC).", "r²SCAN relaxation, 4 runs (108 to 109 atoms): 95 to 339 s each on 8 vCPUs (AMD EPYC, Intel Xeon).", "r²SCAN single point, with a search for lower electronic states, in the DFT code, 11 runs (108 to 151 atoms): 354 to 2,690 s each on 16 vCPUs (AMD EPYC, Intel Xeon).", "PBEsol stresses of the perfect crystal, for its lattice, in the DFT code (1 atoms): 4 s on 16 vCPUs (AMD EPYC).", "PBEsol single point, with a search for lower electronic states, in the DFT code, 2 runs (108 atoms): 319 to 676 s each on 8 vCPUs (AMD EPYC, Intel Xeon).", "RPBE stresses of the perfect crystal, for its lattice, in the DFT code (1 atoms): 5 s on 16 vCPUs (AMD EPYC).", "RPBE single point, with a search for lower electronic states, in the DFT code, 2 runs (108 atoms): 466 to 721 s each on 8 vCPUs (AMD EPYC, Intel Xeon).", "r²SCAN relaxation, 10 runs (150 to 151 atoms): 121 to 379 s each on 16 vCPUs (AMD EPYC, Intel Xeon).", "PBEsol single point, with a search for lower electronic states, in the DFT code, 3 runs (150 atoms): 28 to 35 s each on one H100.", "PBEsol single point, with a search for lower electronic states, in the DFT code, 2 runs (150 atoms): 21 to 34 s each on one H200.", "RPBE single point, with a search for lower electronic states, in the DFT code, 3 runs (150 atoms): 26 to 34 s each on one H100.", "RPBE single point, with a search for lower electronic states, in the DFT code, 2 runs (150 atoms): 21 to 28 s each on one H200.", "r²SCAN relaxation (150 atoms): 16 s on one H200.", "r²SCAN relaxation, 4 runs (150 to 151 atoms): 12 to 15 s each on one H100.", "r²SCAN single point, with a search for lower electronic states, in the DFT code, 3 runs (150 to 151 atoms): 65 to 75 s each on one H100."]}